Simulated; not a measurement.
{"reaction": "MoOCl4 + Si(OH)3(Si(OH)3) → Mo(OSi(OH)3)(Si(OH)3)Cl4", "site": "Si(OH)3(Si(OH)3) stands for an oxygen vacancy, which is an Si–Si bond. The surface is silica.", "what": "Addition across Mo=O.", "about": "In area-selective deposition, unwanted growth often starts at a few sites or flaws of the surface that should stay bare. This is one first reaction at such a site, of a precursor, a fragment of one, an inhibitor, a co-reactant or a by-product. The second reactant is a small molecule that stands for one site of a surface, and its other groups only cap the bonds that would go on into the solid. It's free in the gas, so it lacks the solid's stiffness, crowding and neighbouring sites, and a cap that bends round and binds can set a value or a trend. Each molecule is taken as a monomer, though some dimerise, as many of Al's do. The entropies and rates are those of two free molecules, so they don't give a chance of sticking to a surface. The reaction was listed by rule, so the same pair may react faster in another way, and its molecules may never have been made. A complex may be held by a cap, and needn't be the lowest. Formulas show which atoms were joined at the start, and no multiple bonds.", "method": {"program": "PySCF 2.15.1, in Gaussian basis sets with density fitting. Elements beyond Kr have scalar-relativistic core potentials, and lighter ones no relativity.", "search": "The learned potential OrbMol-v2 searched each molecule's shapes, conformers and spins. It sought the path from random guesses with the bonds half made, and by drawing the free molecules together, and followed each saddle down on both sides. Isomers of one complex are taken to interconvert freely.", "structures": "The lowest few forms of each molecule and the lowest path's saddles were relaxed in ωB97X-D3(BJ), in def2-TZVP with def2-SVP on C and H. So were that path's intermediates, and the reactants' complex and the deepest one where the potential binds them by over 34 kJ/mol, in one whole spin. That functional also gave the harmonic vibrations (by finite differences), the dipoles, the Mayer bond orders and the Hirshfeld charges, whose free atoms are spherical, spin-restricted Hartree–Fock ones."}, "no_result": "No minimum was found in which Mo(OSi(OH)3)(Si(OH)3)Cl4 stays as it's written. In ωB97X-D3(BJ) its one start relaxed to a form in which a new Cl–Si bond has formed. So no path was sought.", "run_times": ["search over shapes, conformers and spins, with the learned potential OrbMol-v2, 3 runs (6 to 20 atoms): 31 to 106 s each on 4 vCPUs (AMD EPYC, Intel Xeon).", "ωB97X-D3(BJ) relaxations and vibrations, and single points in four functionals, in PySCF, 2 runs (6 to 14 atoms): 326 to 511 s each on 8 vCPUs (AMD EPYC).", "ωB97X-D3(BJ) relaxations and vibrations, and single points in four functionals, in PySCF (20 atoms): 2,302 s on 32 vCPUs (AMD EPYC)."]}